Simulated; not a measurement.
{"formula": "KSnAsTe3", "space_group": "P2_1/m", "property": "Bader charges", "method": {"name": "r²SCAN+rVV10, with Bader's analysis of the density", "program": "our DFT code", "known_error": "In our tests on over 100 crystals, our DFT code's and VASP's mean charges of an element differed by 0.01 e in the median, and by about 0.3 e at most, in perchlorates, where our DFT code's match a calculation with all the electrons."}, "notes": ["Sites are numbered by element in the order of the structure's list, and are given only where an element's atoms differ by 0.05 e or more.", "A Bader charge is not an oxidation state: in a salt it's usually smaller, and in an alloy it also counts how the atoms share the space.", "Our own script averages the atoms' charges, and gives any maximum of the density on a bond between two like atoms of a non-metal or metalloid to those atoms.", "The values leave out spin–orbit coupling."], "caution": "The crystal's structure or ground state is in some doubt; see the notes after the results.", "values": {"mean_charges_e": {"K": 0.8, "Sn": 0.46, "As": 0.3, "Te": -0.52}, "charges_of_unlike_sites_e": {"Te1": -0.55, "Te2": -0.35, "Te3": -0.67}, "mean_basin_volumes_Å3": {"K": 23.4, "Sn": 26.9, "As": 20.1, "Te": 43.4}}, "structure": {"cell": {"a": 9.16, "b": 4.254, "c": 11.085, "beta": 109.3}, "sites": [["K", "2e", 0.2209, 0.25, 0.2653], ["Sn", "2e", 0.1316, 0.25, 0.5522], ["As", "2e", 0.6371, 0.25, 0.1464], ["Te", "2e", 0.1293, 0.25, 0.8103], ["Te", "2e", 0.5891, 0.25, 0.8915], ["Te", "2e", 0.6419, 0.25, 0.4297]], "relaxed_in": "r²SCAN+rVV10", "starting_structure": "a guess, made by putting other elements into a known structure and scaling its cell"}, "ground_state": {"method": "r²SCAN+rVV10", "program": "our DFT code", "energy_above_hull_meV_per_atom": 67, "magnetic_order": "none"}, "notes_on_the_results": {"notes": ["The remaining notes are on the crystal's structure and ground state.", "In r²SCAN+rVV10, a gap as narrow as this crystal's is often half the real one, or less."]}, "run_times": {"this_property": ["Our DFT code, r²SCAN+rVV10 single point with Bader charges (12 atoms, 100 k-points): 18 s on 16 vCPUs (Intel Xeon)."]}}